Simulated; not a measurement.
{"formula": "LaAg4Al8", "space_group": "I4/mmm", "property": "orbital make-up of the electronic states", "method": {"name": "r²SCAN, with Löwdin's projections of the states", "program": "our DFT code", "known_error": "In our tests on 61 crystals, our DFT code and VASP agreed within 0.05 eV on a centre and 1 point on a share nine times in ten, but another choice of orbitals often changes a share by 10 to 60% of itself, and typically moves a centre by 0.1 eV, or by 0.3 for an early metal's d and 0.7 for a metal's p."}, "notes": ["Our DFT code projects the states on free atoms' orbitals, made orthogonal by Löwdin's method, and our own script averages over energy, so counts and shares are approximate.", "A shell's centre is the mean energy of the middle 80% of its filled states, over all its element's atoms, and its marks are the means around their 10% and 90% points. Its count includes its share of the bonds, so a formally empty shell has one too.", "Energies are from the Fermi level, and states are counted down to −12 eV, or −17 for La 5d and Al 3p. A shell may have gaps between its marks, so its centre is a mean and needn't be a level. Weight in a distant band can pull a mark far out, and the centre too.", "Densities of states are of both spins, and are converged to about 5%, except beside narrow peaks and in dips. Those at the Fermi level are averaged over about 0.1 eV, so beside a steep edge they take in its tail.", "The rest of the states lies in shells that aren't named, such as most elements' outer s, or in no orbital, as between the atoms. Most metals' empty p shells aren't projected on, so their neighbours' counts and shares take in part of that weight.", "The d shell of La is wide enough to take in part of the neighbours' states, so its weight in the filled states and at the Fermi level can be too high.", "The f shell of La is empty in the free atom, so its count is mixed in from other states, and its weight in the filled states and at the Fermi level depends much on the projection."], "structure": {"cell": {"a": 9.188, "c": 5.499}, "sites": [["La", "2a", 0, 0, 0], ["Ag", "8f", 0.25, 0.25, 0.25], ["Al", "8i", 0.3552, 0, 0], ["Al", "8j", 0.2797, 0.5, 0]], "relaxed_in": "r²SCAN", "starting_structure": "a guess, made by putting other elements into another crystal's structure, and relaxing or resizing it with learned potentials"}, "values": {"filled_shells": {"La 5d": {"electrons_per_atom": 2.6, "centre_eV": -2.59, "lower_mark_eV": -6.9, "upper_mark_eV": -0.5}, "La 4f": {"electrons_per_atom": 0.2, "centre_eV": -1.63, "lower_mark_eV": -5.8, "upper_mark_eV": -0.1}, "Ag 4d": {"electrons_per_atom": 9.7, "centre_eV": -6.37, "lower_mark_eV": -7.5, "upper_mark_eV": -4.9}, "Al 3p": {"electrons_per_atom": 2.2, "centre_eV": -4.07, "lower_mark_eV": -8.2, "upper_mark_eV": -1.1}}, "states_at_the_fermi_level_per_eV_per_atom": 0.31, "mean_states_per_eV_per_atom_in_ranges_from_the_fermi_level": {"−1.5 to 0 eV": 0.25, "−0.3 to 0 eV": 0.25, "0 to 0.3 eV": 0.3, "0 to 1.5 eV": 0.46}, "shares_at_the_fermi_level_percent": {"Al 3p": 41, "La 5d": 16, "Ag 4d": 6, "La 4f": 4, "the rest": 33}, "states_at_the_fermi_level_per_eV_per_atom_of_its_element": {"La 5d": 0.63, "La 4f": 0.15, "Ag 4d": 0.065, "Al 3p": 0.21}}, "ground_state": {"method": "r²SCAN", "program": "our DFT code", "energy_above_hull_meV_per_atom": 15, "magnetic_order": "none"}, "notes_on_the_results": {"notes": ["Within 1.5 eV of the Fermi level the density of states, per eV and atom and averaged over about 0.1 eV, is highest (0.64) at the upper end of that range. Within 1.5 eV of the Fermi level it is lowest (0.22) at −0.40 eV."]}, "run_times": {"this_property": ["Our DFT code, r²SCAN single point with density of states (13 atoms, 8×8×8 k-mesh, 14×14×14 k-mesh for the density of states): 25 s on 16 vCPUs (AMD EPYC)."]}}